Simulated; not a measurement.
{"material": "I4/mmm Bi₂O₂Se(101) on P6₃/mmc SrAgP(0001)", "family": "junctions of semiconductors and insulators", "design": {"substrate": "SrAgP", "film": "Bi2O2Se", "fit": 1}, "method": "One abrupt interface between two stoichiometric slabs in vacuum, at 0 K, with the film strained to the substrate. Indices are on the axes of each space group's standard setting. Each crystal was relaxed beforehand in r²SCAN+rVV10 in VASP. The learned potential PET-MAD ranked its faces and endings, and with D3 chose the arrangement, and but for magnetic metals and some other magnets set the film's thinning and inner displacements and each slab's far face, which DFT holds as they are. r²SCAN+rVV10 in our DFT code (PAW, 480 eV, dipole correction) relaxed up to 6 Å on each side of the interface, and the same atoms of each slab alone, for up to three pairs of endings. The values are those of the pair with the highest work of separation less the cost of its two cuts, which is the potential's less what the bare slabs gain in DFT. Band edges are those of the unstrained bulk crystals in HSE06, plus any spin–orbit shift, lined up by the atoms' potentials in each slab's middle, and followed to the interface along any field there. The spin–orbit shifts of Bi₂O₂Se are HSE06's own, on that build. They're how far the whole zone's edges move, against the mean potential, when the coupling is turned on. The spin–orbit shifts of SrAgP are from r²SCAN in VASP.", "check_against_measurements": {"summary": "The valence offsets were compared with published measurements on 103 pairs, whatever face was measured, and the conduction offsets on 40, many of them derived from measured gaps. They were 0.91 and 0.93 eV off (root mean square). Half of the valence offsets were within 0.38 eV, but 19 missed by over 1 eV, and the worst by 3.9 eV. Sorted afterwards, those with a face that is said to be made neutral by a partly filled plane, or with a warning of a field, did no better than predicting no change, and those with a gap of over 6 eV were about 1.2 eV off. The work and the dipole are unchecked. About a fifth of the library was added after this comparison: most of its magnets, ordered alloys and semimetals, every crystal of over 24 atoms, and those with Pr, Nd or a noble gas.", "properties": {"valence offset": {"bar": "missed, with a mean error in a change of 0.92 eV, against a bar of 0.35 and 1.76 for predicting no change", "least_change_taken_as_resolved": "0.95 eV"}, "conduction offset": {"bar": "missed, with a mean error in a change of 0.70 eV, against a bar of 0.35 and 1.42 for predicting no change", "least_change_taken_as_resolved": "0.95 eV"}}}, "known_limit": "Our DFT code often warns that a k-mesh, which is shifted off Γ, lacks the crystal's symmetry. For 107 bulk crystals with that warning, the HSE06 gaps were within 0.1 eV of VASP's. Its effect on the slabs is untested.", "warnings": ["Nothing tests how far the two crystals would react in time, or whether this interface could be grown. Other faces, endings or oxygen contents can give very different values."], "caution": "Some of these results are doubtful; see the notes after them.", "substrate": {"formula": "SrAgP", "space_group": "P6_3/mmc", "lattice_lengths_A": [4.394, 4.394, 8.251], "face": "(0001)", "cells_in_the_ending": 2, "outer_planes_before_relaxing": "Sr, Ag₂P₂ at 2.1 Å", "on_the_relaxed_bare_face": "each element's outermost atom lies at a depth of 0.0 Å for Sr, 1.5 Å for Ag and 1.5 Å for P", "hse06_gap_eV": 0.94, "r2scan_rvv10_gap_without_spin_orbit_coupling_eV": 0.6, "spin_orbit_coupling_included": true, "bare_ionisation_energy_eV": 1.5, "bare_electron_affinity_eV": 0.56}, "film": {"formula": "Bi2O2Se", "space_group": "I4/mmm", "lattice_lengths_A": [3.884, 3.884, 12.224], "face": "(101)", "cells_in_the_ending": 1, "outer_planes_before_relaxing": "Bi, O at 0.4 Å, Se at 1.3 Å, O at 2.2 Å", "on_the_relaxed_bare_face": "each element's outermost atom lies at a depth of 0.0 Å for Bi, 0.2 Å for O and 1.1 Å for Se", "note": "The lattice lengths are the unstrained crystal's, and the bare levels the strained film's.", "hse06_gap_eV": 0.86, "r2scan_rvv10_gap_without_spin_orbit_coupling_eV": 0.85, "spin_orbit_coupling_included": true, "bare_ionisation_energy_eV": 4.81, "bare_electron_affinity_eV": 3.95}, "fit": "4 cells of Bi₂O₂Se(101) on 6 of SrAgP(0001), with [1-3-1] along [11-20], in 100.3 Å² and 228 atoms; the film is strained by +2.4% and −1.6% in the plane and −0.3% along its normal", "values": {"valence_offset_eV": null, "conduction_offset_eV": null, "work_of_separation_J_per_m2": 0.98, "shortest_distance_across_A": 2.36, "interface_dipole_eV": null, "alignment": null}, "standard_errors": {"valence_offset_eV": null, "conduction_offset_eV": null, "interface_dipole_eV": null}, "definitions": {"valence_offset_eV": "The film's valence edge less the substrate's.", "conduction_offset_eV": "The film's conduction edge less the substrate's.", "work_of_separation_J_per_m2": "The energy to part the interface into two relaxed slabs, with the film still strained.", "shortest_distance_across_A": "The shortest distance between an atom of the substrate and one of the film.", "interface_dipole_eV": "How far joining raises the film's levels against the substrate's, from where a common vacuum level puts them.", "standard_errors": "Rough allowances for tied endings, a field in a slab, charge in r²SCAN's bands or a semimetal's gap on the k-mesh. They aren't statistical, and leave out the method's own error."}, "search": ["the learned potential PET-MAD, with D3's dispersion, relaxed 32 placings of 2 pairs of endings, and has a work of separation of 1.11 J/m² for this one", "SrAgP(0001) is made neutral by a partly filled outer plane, and ends, before relaxing and in 2 cells of its face, in Sr, Ag₂P₂ at 2.1 Å", "Bi₂O₂Se ends, before relaxing and in one cell of its face, in Bi, O at 0.4 Å, Se at 1.3 Å, O at 2.2 Å"], "other_endings": null, "bonding": "shortest distance across 2.36 Å (O–Sr, the film's atom first); contacts within 1.17 times their covalent radii and 0.7 Å of both atoms' shortest: O–Sr 3.0 per nm² at 2.36–2.43 Å, Bi–P 1.0 per nm² at 2.74 Å, Se–Sr 1.0 per nm² at 2.97 Å, Bi–Sr 1.0 per nm² at 3.05 Å, Bi–Ag 1.0 per nm² at 3.27 Å", "structure": {"cell_A": [[-8.788, 0.0, 0.0], [-2.197, -11.416, 0.0], [0.0, 0.0, 60.48]], "symbols": "Sr Ag P Ag P Sr Sr Ag P Ag P Sr Sr Ag P Ag P Sr Sr Ag P Ag P Sr Sr Ag P Ag P Sr Sr Ag P Ag P Sr Sr Ag P Ag P Sr Sr Ag P Ag P Sr Sr Ag P Ag P Sr Sr Ag P Ag P Sr Sr Ag P Ag P Sr Sr Ag P Ag P Sr Sr Ag P Ag P Sr Sr Ag P Ag P Sr Sr Ag P Ag P Sr Sr Ag P Ag P Sr Sr Ag P Ag P Sr Sr Ag P Ag P Sr Bi O Se O Bi Bi O Se O Bi Bi O Se O Bi Bi O Se O Bi Bi O Se O Bi Bi O Se O Bi Bi O Se O Bi Bi O Se O Bi Bi O Se O Bi Bi O Se O Bi Bi O Se O Bi Bi O Se O Bi Bi O Se O Bi Bi O Se O Bi Bi O Se O Bi Bi O Se O Bi Bi O Se O Bi Bi O Se O Bi Bi O Se O Bi Bi O Se O Bi Bi O Se O Bi Bi O Se O Bi Bi O Se O Bi Bi O Se O Bi", "substrate_atoms": 108, "positions_from_the_learned_potential_A": [[-4.31, -7.56, 7.09], [-8.9, -5.14, 8.54], [-6.59, -6.34, 8.61], [-2.11, -8.83, 8.83], [-8.82, -10.17, 8.97], [-4.43, -7.63, 10.84], [-8.75, -7.59, 10.78], [-6.59, -6.34, 12.86], [-8.79, -5.07, 12.86], [-8.79, -10.15, 12.86], [-2.2, -8.88, 12.86], [-4.39, -7.61, 14.93], [-8.79, -7.61, 14.93], [-8.79, -5.07, 16.99], [-6.59, -6.34, 16.99], [-2.2, -8.88, 16.99], [-8.79, -10.15, 16.99], [-4.39, -7.61, 19.05], [-8.79, -7.61, 19.05], [-6.59, -6.34, 21.12], [-8.79, -5.07, 21.12], [-8.79, -10.15, 21.12], [-2.2, -8.88, 21.12], [-4.39, -7.61, 23.18], [-8.79, -7.61, 23.18], [-8.79, -5.07, 25.24], [-6.59, -6.34, 25.24], [-2.2, -8.88, 25.24], [-8.79, -10.15, 25.24], [-4.36, -7.58, 27.42], [-8.76, -7.55, 27.39], [-6.39, -6.34, 29.66], [-8.69, -5.11, 29.73], [-8.93, -10.22, 29.12], [-2.16, -8.78, 29.2], [-8.61, -8.06, 31.3], [-10.9, -11.36, 7.09], [-6.71, -8.95, 8.54], [-4.39, -10.15, 8.61], [-6.51, -1.22, 8.83], [-4.43, -2.56, 8.97], [-0.03, -0.02, 10.84], [-6.55, -11.39, 10.78], [-4.39, -10.15, 12.86], [-6.59, -8.88, 12.86], [-4.39, -2.54, 12.86], [-6.59, -1.27, 12.86], [0.0, 0.0, 14.93], [-4.39, 0.0, 14.93], [-6.59, -8.88, 16.99], [-4.39, -10.15, 16.99], [-6.59, -1.27, 16.99], [-4.39, -2.54, 16.99], [0.0, 0.0, 19.05], [-4.39, 0.0, 19.05], [-4.39, -10.15, 21.12], [-6.59, -8.88, 21.12], [-4.39, -2.54, 21.12], [-6.59, -1.27, 21.12], [0.0, 0.0, 23.18], [-4.39, 0.0, 23.18], [-6.59, -8.88, 25.24], [-4.39, -10.15, 25.24], [-6.59, -1.27, 25.24], [-4.39, -2.54, 25.24], [-0.09, -0.03, 27.3], [-6.56, -11.36, 27.21], [-4.25, -10.09, 29.49], [-6.57, -8.92, 29.24], [-4.52, -2.58, 29.01], [-6.67, -1.3, 29.03], [-4.59, -0.14, 30.81], [-6.5, -3.75, 7.09], [-2.31, -1.34, 8.54], [-8.79, -2.54, 8.61], [-4.31, -5.02, 8.83], [-2.23, -6.36, 8.97], [-6.62, -3.83, 10.84], [-2.15, -3.78, 10.78], [-8.79, -2.54, 12.86], [-2.2, -1.27, 12.86], [-2.2, -6.34, 12.86], [-4.39, -5.07, 12.86], [-6.59, -3.81, 14.93], [-2.2, -3.81, 14.93], [-2.2, -1.27, 16.99], [-8.79, -2.54, 16.99], [-4.39, -5.07, 16.99], [-2.2, -6.34, 16.99], [-6.59, -3.81, 19.05], [-2.2, -3.81, 19.05], [-8.79, -2.54, 21.12], [-2.2, -1.27, 21.12], [-2.2, -6.34, 21.12], [-4.39, -5.07, 21.12], [-6.59, -3.81, 23.18], [-2.2, -3.81, 23.18], [-2.2, -1.27, 25.24], [-8.79, -2.54, 25.24], [-4.39, -5.07, 25.24], [-2.2, -6.34, 25.24], [-6.69, -3.92, 27.39], [-2.14, -3.84, 27.37], [-8.82, -2.51, 29.59], [-2.24, -1.25, 29.15], [-2.19, -6.29, 29.65], [-4.3, -5.05, 29.2], [-2.81, -3.15, 31.46], [-9.6, -9.37, 53.39], [-2.96, -9.85, 53.22], [-3.89, -6.24, 52.31], [-10.13, -8.67, 51.42], [-3.58, -9.31, 51.21], [-8.91, -9.95, 49.82], [-2.36, -10.43, 49.55], [-3.17, -7.04, 48.63], [-9.42, -9.37, 47.7], [-2.84, -9.98, 47.33], [-5.37, -7.74, 46.23], [-10.33, -11.2, 45.86], [-2.31, -7.83, 44.94], [-8.56, -10.16, 44.01], [-10.77, -10.76, 43.64], [-4.51, -8.53, 42.54], [-3.98, -6.28, 42.17], [-10.24, -8.61, 41.24], [-4.96, -8.09, 40.32], [-7.72, -0.13, 39.95], [-3.66, -9.32, 38.85], [-3.13, -7.07, 38.48], [-9.38, -9.39, 37.47], [-4.14, -8.88, 36.59], [-3.64, -6.52, 36.38], [-2.82, -9.99, 35.1], [-2.36, -7.72, 34.84], [-8.41, -10.25, 33.49], [-3.28, -9.31, 33.02], [-2.97, -7.06, 32.76], [-1.37, -0.8, 53.39], [-3.51, -1.28, 53.22], [-6.64, -9.09, 52.31], [-1.89, -0.11, 51.42], [-4.13, -0.74, 51.21], [-0.67, -1.38, 49.82], [-2.9, -1.87, 49.55], [-5.91, -9.9, 48.63], [-1.18, -0.81, 47.7], [-3.39, -1.42, 47.33], [-8.12, -10.6, 46.23], [-2.09, -2.64, 45.86], [-5.06, -10.68, 44.94], [-0.32, -1.6, 44.01], [-2.53, -2.2, 43.64], [-7.26, -11.38, 42.54], [-6.73, -9.14, 42.17], [-2.0, -0.05, 41.24], [-7.7, -10.94, 40.32], [-1.67, -2.99, 39.95], [-4.21, -0.75, 38.85], [-5.87, -9.92, 38.48], [-1.12, -0.82, 37.5], [-4.71, -0.28, 36.59], [-6.36, -9.5, 36.33], [-3.58, -1.49, 34.79], [-5.06, -10.64, 34.69], [-0.46, -1.59, 33.69], [-3.96, -1.43, 32.68], [-5.36, -9.69, 32.75], [-4.11, -3.66, 53.39], [-6.25, -4.14, 53.22], [-7.19, -0.53, 52.31], [-4.64, -2.96, 51.42], [-6.88, -3.6, 51.21], [-3.42, -4.24, 49.82], [-5.65, -4.72, 49.55], [-6.46, -1.33, 48.63], [-3.93, -3.67, 47.7], [-6.13, -4.27, 47.33], [-8.67, -2.04, 46.23], [-4.84, -5.5, 45.86], [-5.6, -2.12, 44.94], [-3.07, -4.45, 44.01], [-5.28, -5.06, 43.64], [-7.81, -2.82, 42.54], [-7.28, -0.57, 42.17], [-4.75, -2.9, 41.24], [-8.25, -2.38, 40.32], [-4.42, -5.84, 39.95], [-6.95, -3.61, 38.85], [-6.42, -1.36, 38.48], [-3.91, -3.68, 37.53], [-7.44, -3.11, 36.62], [-6.94, -0.84, 36.37], [-6.24, -4.33, 35.11], [-5.78, -2.08, 34.72], [-3.12, -4.54, 34.07], [-6.75, -3.91, 32.93], [-6.72, -1.66, 32.72], [-6.86, -6.51, 53.39], [-9.0, -6.99, 53.22], [-1.15, -3.38, 52.31], [-7.39, -5.81, 51.42], [-9.62, -6.45, 51.21], [-6.16, -7.09, 49.82], [-8.4, -7.58, 49.55], [-9.21, -4.19, 48.63], [-6.67, -6.52, 47.7], [-8.88, -7.13, 47.33], [-2.62, -4.89, 46.23], [-7.59, -8.35, 45.86], [-8.35, -4.97, 44.94], [-5.82, -7.3, 44.01], [-8.02, -7.91, 43.64], [-1.77, -5.68, 42.54], [-1.24, -3.43, 42.17], [-7.49, -5.76, 41.24], [-2.21, -5.24, 40.32], [-7.17, -8.7, 39.95], [-9.7, -6.46, 38.85], [-9.17, -4.21, 38.48], [-6.66, -6.55, 37.48], [-1.41, -5.98, 36.66], [-0.89, -3.68, 36.32], [-8.95, -7.14, 35.18], [-8.39, -4.99, 34.84], [-5.92, -7.2, 33.41], [-9.48, -6.7, 33.0], [-8.78, -4.58, 32.51]], "relaxed_positions_A": [[-4.31, -7.56, 7.09], [-8.9, -5.14, 8.54], [-6.59, -6.34, 8.61], [-2.11, -8.83, 8.83], [-8.82, -10.17, 8.97], [-4.43, -7.63, 10.84], [-8.75, -7.59, 10.78], [-6.59, -6.34, 12.86], [-8.79, -5.07, 12.86], [-8.79, -10.15, 12.86], [-2.2, -8.88, 12.86], [-4.39, -7.61, 14.93], [-8.79, -7.61, 14.93], [-8.79, -5.07, 16.99], [-6.59, -6.34, 16.99], [-2.2, -8.88, 16.99], [-8.79, -10.15, 16.99], [-4.39, -7.61, 19.05], [-8.79, -7.61, 19.05], [-6.59, -6.34, 21.12], [-8.79, -5.07, 21.12], [-8.79, -10.15, 21.12], [-2.2, -8.88, 21.12], [-4.39, -7.61, 23.18], [-8.79, -7.61, 23.18], [-8.79, -5.07, 25.24], [-6.59, -6.34, 25.24], [-2.2, -8.88, 25.24], [-8.79, -10.15, 25.24], [-4.35, -7.58, 27.41], [-8.76, -7.58, 27.35], [-6.38, -6.37, 29.67], [-8.69, -5.1, 29.76], [-8.94, -10.23, 29.13], [-2.16, -8.76, 29.27], [-8.62, -8.09, 31.32], [-10.9, -11.36, 7.09], [-6.71, -8.95, 8.54], [-4.39, -10.15, 8.61], [-6.51, -1.22, 8.83], [-4.43, -2.56, 8.97], [-0.03, -0.02, 10.84], [-6.55, -11.39, 10.78], [-4.39, -10.15, 12.86], [-6.59, -8.88, 12.86], [-4.39, -2.54, 12.86], [-6.59, -1.27, 12.86], [0.0, 0.0, 14.93], [-4.39, 0.0, 14.93], [-6.59, -8.88, 16.99], [-4.39, -10.15, 16.99], [-6.59, -1.27, 16.99], [-4.39, -2.54, 16.99], [0.0, 0.0, 19.05], [-4.39, 0.0, 19.05], [-4.39, -10.15, 21.12], [-6.59, -8.88, 21.12], [-4.39, -2.54, 21.12], [-6.59, -1.27, 21.12], [0.0, 0.0, 23.18], [-4.39, 0.0, 23.18], [-6.59, -8.88, 25.24], [-4.39, -10.15, 25.24], [-6.59, -1.27, 25.24], [-4.39, -2.54, 25.24], [-0.09, -0.04, 27.3], [-6.55, -11.36, 27.2], [-4.24, -10.1, 29.53], [-6.56, -8.92, 29.28], [-4.53, -2.59, 29.04], [-6.7, -1.33, 29.14], [-4.57, -0.13, 30.8], [-6.5, -3.75, 7.09], [-2.31, -1.34, 8.54], [-8.79, -2.54, 8.61], [-4.31, -5.02, 8.83], [-2.23, -6.36, 8.97], [-6.62, -3.83, 10.84], [-2.15, -3.78, 10.78], [-8.79, -2.54, 12.86], [-2.2, -1.27, 12.86], [-2.2, -6.34, 12.86], [-4.39, -5.07, 12.86], [-6.59, -3.81, 14.93], [-2.2, -3.81, 14.93], [-2.2, -1.27, 16.99], [-8.79, -2.54, 16.99], [-4.39, -5.07, 16.99], [-2.2, -6.34, 16.99], [-6.59, -3.81, 19.05], [-2.2, -3.81, 19.05], [-8.79, -2.54, 21.12], [-2.2, -1.27, 21.12], [-2.2, -6.34, 21.12], [-4.39, -5.07, 21.12], [-6.59, -3.81, 23.18], [-2.2, -3.81, 23.18], [-2.2, -1.27, 25.24], [-8.79, -2.54, 25.24], [-4.39, -5.07, 25.24], [-2.2, -6.34, 25.24], [-6.68, -3.91, 27.37], [-2.17, -3.82, 27.33], [-8.85, -2.51, 29.64], [-2.24, -1.25, 29.16], [-2.17, -6.27, 29.68], [-4.31, -5.06, 29.25], [-2.82, -3.16, 31.47], [-9.62, -9.35, 53.4], [-2.97, -9.83, 53.23], [-3.9, -6.22, 52.32], [-10.14, -8.65, 51.43], [-3.59, -9.29, 51.22], [-8.92, -9.93, 49.83], [-2.37, -10.42, 49.56], [-3.18, -7.03, 48.64], [-9.43, -9.36, 47.71], [-2.85, -9.96, 47.34], [-5.38, -7.73, 46.24], [-10.34, -11.19, 45.87], [-2.32, -7.81, 44.95], [-8.57, -10.14, 44.02], [-10.78, -10.75, 43.65], [-4.53, -8.52, 42.55], [-4.0, -6.27, 42.18], [-10.25, -8.6, 41.25], [-4.97, -8.08, 40.33], [-7.73, -0.12, 39.96], [-3.67, -9.3, 38.86], [-3.14, -7.05, 38.49], [-9.38, -9.38, 37.53], [-4.15, -8.89, 36.61], [-3.65, -6.51, 36.39], [-2.84, -9.97, 35.11], [-2.37, -7.73, 34.85], [-8.39, -10.25, 33.57], [-3.28, -9.33, 33.02], [-2.96, -7.06, 32.75], [-1.38, -0.79, 53.4], [-3.52, -1.27, 53.23], [-6.65, -9.08, 52.32], [-1.91, -0.09, 51.43], [-4.14, -0.73, 51.22], [-0.68, -1.37, 49.83], [-2.92, -1.85, 49.56], [-5.92, -9.88, 48.64], [-1.19, -0.8, 47.71], [-3.4, -1.4, 47.34], [-8.13, -10.58, 46.24], [-2.11, -2.63, 45.87], [-5.07, -10.67, 44.95], [-0.33, -1.58, 44.02], [-2.54, -2.19, 43.65], [-7.27, -11.37, 42.55], [-6.74, -9.12, 42.18], [-2.01, -0.04, 41.25], [-7.72, -10.93, 40.33], [-1.69, -2.97, 39.96], [-4.22, -0.74, 38.86], [-5.88, -9.91, 38.49], [-1.12, -0.81, 37.55], [-4.71, -0.27, 36.62], [-6.37, -9.49, 36.34], [-3.59, -1.48, 34.79], [-5.06, -10.64, 34.71], [-0.46, -1.62, 33.73], [-3.96, -1.4, 32.7], [-5.35, -9.7, 32.76], [-4.12, -3.64, 53.4], [-6.27, -4.12, 53.23], [-7.2, -0.52, 52.32], [-4.65, -2.95, 51.43], [-6.89, -3.58, 51.22], [-3.43, -4.22, 49.83], [-5.66, -4.71, 49.56], [-6.47, -1.32, 48.64], [-3.94, -3.65, 47.71], [-6.14, -4.26, 47.34], [-8.68, -2.02, 46.24], [-4.85, -5.48, 45.87], [-5.62, -2.1, 44.95], [-3.08, -4.44, 44.02], [-5.29, -5.04, 43.65], [-7.82, -2.81, 42.55], [-7.29, -0.56, 42.18], [-4.76, -2.89, 41.25], [-8.27, -2.37, 40.33], [-4.43, -5.83, 39.96], [-6.96, -3.59, 38.86], [-6.43, -1.34, 38.49], [-3.92, -3.69, 37.58], [-7.43, -3.1, 36.64], [-6.93, -0.83, 36.37], [-6.24, -4.29, 35.1], [-5.78, -2.07, 34.74], [-3.1, -4.54, 34.09], [-6.71, -3.88, 32.94], [-6.72, -1.65, 32.7], [-6.87, -6.5, 53.4], [-9.01, -6.98, 53.23], [-1.16, -3.37, 52.32], [-7.4, -5.8, 51.43], [-9.63, -6.44, 51.22], [-6.18, -7.08, 49.83], [-8.41, -7.56, 49.56], [-9.22, -4.17, 48.64], [-6.68, -6.5, 47.71], [-8.89, -7.11, 47.34], [-2.64, -4.88, 46.24], [-7.6, -8.34, 45.87], [-8.36, -4.96, 44.95], [-5.83, -7.29, 44.02], [-8.03, -7.9, 43.65], [-1.78, -5.66, 42.55], [-1.25, -3.41, 42.18], [-7.51, -5.74, 41.25], [-2.22, -5.22, 40.33], [-7.18, -8.68, 39.96], [-9.71, -6.45, 38.86], [-9.18, -4.2, 38.49], [-6.66, -6.56, 37.55], [-1.42, -5.98, 36.67], [-0.88, -3.69, 36.3], [-8.97, -7.13, 35.17], [-8.37, -5.0, 34.9], [-5.89, -7.22, 33.52], [-9.49, -6.73, 33.03], [-8.73, -4.61, 32.45]], "largest_force_eV_per_A": 0.057}, "notes_on_the_results": {"warnings": ["Alone, the slab of SrAgP has states deep in its gap, as a face that isn't fully reconstructed does. Its bare levels, the dipole and the work may therefore be far from a real surface's, and so may the line-up where the crystals hardly bond.", "The slab of Bi₂O₂Se carries a field. The values are less sure for that.", "The comparison with measurements had no search of the whole zone, and took every spin–orbit shift from r²SCAN, so it doesn't test how the edges of Bi₂O₂Se are found here."], "why_null": "Values of valence_offset_eV, conduction_offset_eV, interface_dipole_eV, alignment and other_endings that aren't known to be sound are left out."}, "run_times": ["structure search with the learned potential PET-MAD and D3 (228 atoms): 493 s on 16 vCPUs (AMD EPYC).", "r²SCAN+rVV10 potentials and edges of a bulk crystal in our DFT code, 2 runs (5 to 6 atoms): 4 to 5 s each on 16 vCPUs (AMD EPYC).", "HSE06 band edges of a bulk crystal in our DFT code, 2 runs (5 to 6 atoms): 6 to 20 s each on 16 vCPUs (AMD EPYC, Intel Xeon).", "r²SCAN+rVV10 relaxation of a slab in our DFT code, 4 runs (108 to 228 atoms): 212 to 1,757 s each on 16 vCPUs (Intel Xeon).", "r²SCAN+rVV10 single point of a slab in our DFT code (228 atoms): 1,376 s on 60 vCPUs (Intel Xeon).", "r²SCAN+rVV10 relaxation of a slab in our DFT code (108 atoms): 1,040 s on 16 vCPUs (Intel Xeon).", "r²SCAN+rVV10 single point of a slab in our DFT code (108 atoms): 1,083 s on 16 vCPUs (Intel Xeon).", "r²SCAN+rVV10 single point of a slab in our DFT code, 2 runs (108 to 120 atoms): 138 to 154 s each on 16 vCPUs (Intel Xeon).", "r²SCAN+rVV10 single point of a slab in our DFT code (228 atoms): 429 s on 60 vCPUs (Intel Xeon).", "HSE06 band edges of SrAgP, at listed points and over the zone, in our DFT code (6 atoms): 11 s on 16 vCPUs (AMD EPYC).", "HSE06 band edges of Bi₂O₂Se, at listed points and over the zone, in our DFT code (5 atoms): 14 s on 16 vCPUs (AMD EPYC).", "HSE06 band edges of Bi₂O₂Se over the zone, without and with spin–orbit coupling, each started from r²SCAN, in our DFT code (5 atoms): 34 s on 16 vCPUs (Intel Xeon)."]}